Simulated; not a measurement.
{"formula": "Au3AsS3", "space_group": "R3c", "property": "lattice thermal conductivity", "of": {"temperature_K": 300}, "method": {"name": "the phonons' Boltzmann equation with three-phonon, four-phonon and isotope scattering, and wave-like tunnelling between branches, on forces from r²SCAN", "program": "The DFT code, phono3py 4.13 and FourPhonon 1.3, with our own scripts for the force constants", "known_error": "In our test of r²SCAN near 300 K on 44 crystals that are bonded in three dimensions, it lay typically 13% above single crystals' measured values and 50% above polycrystals', and one in ten was off by a factor of 2."}, "notes": ["The crystal is taken as perfectly ordered, and any mixing of its elements on one kind of site, as in a solid solution, would usually lower the conductivity, and greatly if their masses differ widely.", "The conductivity is a mean over directions, for the perfect lattice as it is at 0 K, whether or not that survives to this temperature.", "The force constants were fitted to the forces in 100 randomly displaced supercells, with Born charges found by perturbation theory with r²SCAN.", "The strongest bonds set the cubic forces' share, which says little of a loosely held atom.", "The carriers' medians are weighted by the heat that each mode carries, and that of the free path needn't be the product of the other two. These medians follow whichever modes still carry the heat, so more scattering can raise them.", "Branches are counted from the lowest at each wavevector.", "The phonons' mesh has 525 wavevectors, and a listed mode's share of the heat is that of all its equivalent wavevectors together. The modes nearest Γ also stand for the longer waves that the mesh misses, so their shares, and those of the lowest frequencies, depend on the mesh. The four-phonon rates are sampled at random, so the lifetime and share of a mode that is scattered mostly that way can be far off.", "Tunnelling between branches is in the conductivity, and is left out of the shares of the heat and of the medians.", "Wavevectors q are in the reciprocal axes of the conventional cell.", "The values leave out spin–orbit coupling.", "The remaining notes are on the crystal's structure and ground state.", "The gap in r²SCAN is typically 20 to 30% too narrow, by our tests."], "caution": "The crystal's structure or ground state is in some doubt; see the notes after the results.", "structure": {"cell": {"a": 10.879, "c": 9.099}, "sites": [["Au", "18b", 0.0421, 0.4485, 0], ["As", "6a", 0, 0, 0.1219], ["S", "18b", 0.2104, 0.0899, 0.4914]], "relaxed_in": "r²SCAN", "starting_structure": "a guess, made by putting other elements into another crystal's structure, and relaxing or resizing it with learned potentials"}, "values": {"conductivity_W_per_m_K": 0.93, "conductivity_by_axis_W_per_m_K": {"a": 0.85, "b": 0.85, "c": 1.1}, "isotopically_pure_conductivity_W_per_m_K": 0.94, "conductivity_in_100_nm_grains_W_per_m_K": 0.76, "conductivity_by_axis_within_one_100_nm_grain_W_per_m_K": {"a": 0.72, "b": 0.72, "c": 0.86}, "frequency_below_which_heat_is_carried_in_100_nm_grains_cm-1": {"50%": 33, "90%": 119}, "percent_of_heat_by_the_lowest_three_branches_in_100_nm_grains": 47, "lattice_thermal_diffusivity_mm2_per_s": 0.55, "isochoric_heat_capacity_MJ_per_m3_K": 1.71, "heat_carriers": {"median_free_path_nm": 7.5, "median_speed_km_per_s": 0.86, "median_lifetime_ps": 10, "percent_of_heat_capacity_that_carries_half_the_heat": 2.4}, "frequency_below_which_heat_is_carried_cm-1": {"50%": 27, "90%": 114}, "percent_of_heat_by_frequency_cm-1": {"0 to 20": 35, "20 to 40": 30, "40 to 60": 13, "60 to 80": 11, "80 to 100": 1, "100 to 120": 3, "120 to 140": 5, "over 140": 3}, "percent_of_heat_by_branch": {"1": 17, "2": 20, "3": 19, "4": 4, "5": 4, "6": 2, "7 to 42": 34}, "modes_that_carry_the_most_heat": [{"branch": 3, "at": "q = (1/5, 0, 0)", "equivalent_wavevectors": 6, "frequency_cm-1": 17, "speed_km_per_s": 2.2, "lifetime_ps": 24, "percent_of_heat": 4.3}, {"branch": 3, "at": "q = (0, 1/5, 1/7)", "equivalent_wavevectors": 6, "frequency_cm-1": 22, "speed_km_per_s": 2.2, "lifetime_ps": 29, "percent_of_heat": 4.2}, {"branch": 3, "at": "q = (0, 0, 1/7)", "equivalent_wavevectors": 2, "frequency_cm-1": 13, "speed_km_per_s": 2.4, "lifetime_ps": 73, "percent_of_heat": 3.7}, {"branch": 2, "at": "q = (1/5, 0, 0)", "equivalent_wavevectors": 6, "frequency_cm-1": 9, "speed_km_per_s": 1.2, "lifetime_ps": 57, "percent_of_heat": 3.1}, {"branch": 1, "at": "q = (1/5, 0, 0)", "equivalent_wavevectors": 6, "frequency_cm-1": 8, "speed_km_per_s": 1.0, "lifetime_ps": 60, "percent_of_heat": 2.2}, {"branch": 1, "at": "q = (1/5, 0, 1/7)", "equivalent_wavevectors": 6, "frequency_cm-1": 9, "speed_km_per_s": 1.0, "lifetime_ps": 73, "percent_of_heat": 2.2}, {"branch": 2, "at": "q = (1/5, 0, 1/7)", "equivalent_wavevectors": 6, "frequency_cm-1": 10, "speed_km_per_s": 1.1, "lifetime_ps": 61, "percent_of_heat": 2.2}, {"branch": 2, "at": "q = (0, 0, 1/7)", "equivalent_wavevectors": 2, "frequency_cm-1": 7, "speed_km_per_s": 1.4, "lifetime_ps": 110, "percent_of_heat": 1.8}], "heat_capacity_weighted_anharmonic_linewidth_percent_of_frequency": 1.4, "cubic_forces_at_classical_thermal_displacements_percent_of_harmonic": 20, "four_phonon_percent_of_heat_carrying_phonons_scattering": 30, "tunnelling_percent_of_conductivity": 10}, "ground_state": {"method": "r²SCAN", "program": "dft", "energy_above_hull_meV_per_atom": 25, "magnetic_order": "none"}, "notes_on_the_results": {"notes": ["The conductivity would be 53% higher without four-phonon scattering, and 1% lower in the relaxation-time approximation.", "Our own correction for the longest sound waves, which phono3py's mesh samples poorly, gives 10% of the conductivity.", "The grains' walls are taken to scatter every phonon. The conductivity in grains includes 0.09 W/(m K) of tunnelling, which was calculated again with the walls' scattering added to the modes' widths. The values by axis within one grain include tunnelling.", "Tunnelling isn't calculated again for the mean values without four-phonon scattering and with one isotope of each element, but is held at 0.09 W/(m K).", "By the fitted force constants, the lowest optical mode at Γ is 32 cm⁻¹, moving the atoms mostly perpendicular to c, with 87% of its kinetic energy on Au; and the lowest mode of the waves that double the cell, at q = (1/2, 0, 1/2), is 20 cm⁻¹, with 80% of its kinetic energy on Au and 13% on S. Under 40 cm⁻¹ the fit can be off by tens of cm⁻¹, and can hide a weak instability. A mode can be low because its atoms are heavy, so these shares needn't show which atom is held most loosely.", "A separate calculation of its harmonic spectrum, by frozen waves, found no imaginary mode at its own wavevectors.", "The remaining notes are on the crystal's structure and ground state.", "Learned potentials relaxed some other structures of this formula and put them higher, and DFT didn't calculate them, so one may still be lower."]}, "run_times": {"this_property": ["Drawing of randomly displaced supercells: 2 s on 4 vCPUs (AMD EPYC).", "r²SCAN single point, 94 runs: from 9 s (56 atoms, 4 k-points) to 39 s (70 atoms, 12 k-points) on 16 vCPUs, summing to 28 min.", "r²SCAN single point, 10 runs (42 atoms, 6 k-points): 19 to 25 s each on 4 vCPUs (AMD EPYC), summing to 3.9 min.", "r²SCAN DFPT permittivity and Born charges with their ground state (14 atoms, 54 k-points, further k-points of its own for the field's response): 30 s on 16 vCPUs (AMD EPYC).", "phono3py and FourPhonon, phonon Boltzmann transport with three-phonon scattering and randomly sampled four-phonon processes, after a fit of force constants to given forces (14 atoms, 525 three-phonon q-points): 4.0 min on 16 vCPUs (AMD EPYC).", "Together these used 8.9 vCPU-hours."]}}